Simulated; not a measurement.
{"series": "Paramagnetic defects on a site of O in α-quartz SiO₂, at the charge +1", "what_changes": "what is there (a small v is a vacancy)", "about": "These values are gathered from the members' own records, and the series may have further members that aren't given here. A pair of members is compared in the methods that have both. The methods disagree on it if two put it in opposite orders, each by more than any stated margin, and it's otherwise too close to tell if one is within that margin. Signs are counted likewise. A percentage is null where the mean size is within the margin. Agreement between methods doesn't show that they're right.", "quantities": [{"quantity": "the principal hyperfine coupling of ¹⁷O, for the shell and along the axis where it's largest in HSE06, in MHz", "methods_and_checks": ["These are calculated by DFT in VASP, in HSE06, a dielectric-dependent PBE0, r²SCAN and PBEsol, all at HSE06's static structure, with no spin–orbit coupling. Even in the hybrids, a small isotropic part can be off by tens of per cent or more for that reason, as each record's tests on radicals show. Each cell has one k-point. For the same spin density a coupling goes as 1/S. Against measured couplings, HSE06's median error in size was 7% for nuclei other than transition-metal guests' own, which passed our check, and 39% for those, which missed it: d³ and d⁵ ions were too small, and the d⁷ and d⁸ ions of Co, Ni and Cu too large."], "members": [{"member": "C_O, S = 1/2", "note": "never the lowest charge", "HSE06": -69.5, "DD-PBE0": -72.1, "r²SCAN": -81.4, "PBEsol": -62.1}, {"member": "N_O, S = 1", "HSE06": -18.4, "DD-PBE0": -17.1, "r²SCAN": -21.5, "PBEsol": -20.4}, {"member": "P_O, S = 1", "note": "another state is close", "HSE06": -24.9, "DD-PBE0": -24.8, "r²SCAN": -28.3, "PBEsol": -25.0}, {"member": "S_O, S = 1/2", "HSE06": -16.8, "DD-PBE0": -15.2, "r²SCAN": -20.9, "PBEsol": -19.7}, {"member": "Se_O, S = 1/2", "HSE06": -20.3, "DD-PBE0": -19.4, "r²SCAN": -24.7, "PBEsol": -22.6}, {"member": "Te_O, S = 1/2", "HSE06": -38.0, "DD-PBE0": -37.5, "r²SCAN": -44.6, "PBEsol": -39.2}, {"member": "v_O, S = 1/2", "note": "never the lowest charge", "HSE06": -111.0, "DD-PBE0": -110.0, "r²SCAN": -116.0, "PBEsol": -114.0}], "agreement": {"margin": 1.0, "all methods": {"on_each_member's_sign": {"agree": 7, "disagree": 0}, "on_each_pair's_order": {"agree": 20, "disagree": 0, "too_close_to_tell": 1}}, "DD-PBE0 against HSE06": {"on_each_member's_sign": {"agree": 7, "disagree": 0}, "on_each_pair's_order": {"agree": 21, "disagree": 0}, "mean_difference": 0.4, "mean_absolute_difference_as_percent_of_the_mean_size": 2.7, "mean_absolute_difference_in_changes_between_members_as_percent_of_their_mean_size": 3.9}, "r²SCAN against HSE06": {"on_each_member's_sign": {"agree": 7, "disagree": 0}, "on_each_pair's_order": {"agree": 20, "disagree": 0, "too_close_to_tell": 1}, "mean_difference": -5.5, "mean_absolute_difference_as_percent_of_the_mean_size": 12.9, "mean_absolute_difference_in_changes_between_members_as_percent_of_their_mean_size": 8.4}, "PBEsol against HSE06": {"on_each_member's_sign": {"agree": 7, "disagree": 0}, "on_each_pair's_order": {"agree": 20, "disagree": 0, "too_close_to_tell": 1}, "mean_difference": -0.586, "mean_absolute_difference_as_percent_of_the_mean_size": 6.3, "mean_absolute_difference_in_changes_between_members_as_percent_of_their_mean_size": 9.4}}}, {"quantity": "the principal hyperfine coupling of ²⁹Si, for the shell and along the axis where it's largest in HSE06, in MHz", "methods_and_checks": ["These are calculated by DFT in VASP, in HSE06, a dielectric-dependent PBE0, r²SCAN and PBEsol, all at HSE06's static structure, with no spin–orbit coupling. Even in the hybrids, a small isotropic part can be off by tens of per cent or more for that reason, as each record's tests on radicals show. Each cell has one k-point. For the same spin density a coupling goes as 1/S. Against measured couplings, HSE06's median error in size was 7% for nuclei other than transition-metal guests' own, which passed our check, and 39% for those, which missed it: d³ and d⁵ ions were too small, and the d⁷ and d⁸ ions of Co, Ni and Cu too large."], "members": [{"member": "C_O, S = 1/2", "note": "never the lowest charge", "HSE06": 62.1, "DD-PBE0": 70.2, "r²SCAN": 65.0, "PBEsol": 52.0}, {"member": "N_O, S = 1", "HSE06": 23.4, "DD-PBE0": 25.2, "r²SCAN": 26.6, "PBEsol": 22.0}, {"member": "P_O, S = 1", "note": "another state is close", "HSE06": -15.7, "DD-PBE0": -16.2, "r²SCAN": -13.1, "PBEsol": -14.8}, {"member": "S_O, S = 1/2", "HSE06": 21.3, "DD-PBE0": 22.4, "r²SCAN": 22.5, "PBEsol": 19.3}, {"member": "Se_O, S = 1/2", "HSE06": 24.9, "DD-PBE0": 25.7, "r²SCAN": 24.2, "PBEsol": 21.4}, {"member": "Te_O, S = 1/2", "HSE06": 29.1, "DD-PBE0": 30.4, "r²SCAN": 28.3, "PBEsol": 23.9}, {"member": "v_O, S = 1/2", "note": "never the lowest charge", "HSE06": -1286.0, "DD-PBE0": -1305.0, "r²SCAN": -1284.0, "PBEsol": -1249.0}], "agreement": {"margin": 1.0, "all methods": {"on_each_member's_sign": {"agree": 7, "disagree": 0}, "on_each_pair's_order": {"agree": 20, "disagree": 1}}, "DD-PBE0 against HSE06": {"on_each_member's_sign": {"agree": 7, "disagree": 0}, "on_each_pair's_order": {"agree": 20, "disagree": 0, "too_close_to_tell": 1}, "mean_difference": -0.914, "mean_absolute_difference_as_percent_of_the_mean_size": 2.2, "mean_absolute_difference_in_changes_between_members_as_percent_of_their_mean_size": 2.1}, "r²SCAN against HSE06": {"on_each_member's_sign": {"agree": 7, "disagree": 0}, "on_each_pair's_order": {"agree": 20, "disagree": 1}, "mean_difference": 1.49, "mean_absolute_difference_as_percent_of_the_mean_size": 0.9, "mean_absolute_difference_in_changes_between_members_as_percent_of_their_mean_size": 0.5}, "PBEsol against HSE06": {"on_each_member's_sign": {"agree": 7, "disagree": 0}, "on_each_pair's_order": {"agree": 20, "disagree": 0, "too_close_to_tell": 1}, "mean_difference": 2.24, "mean_absolute_difference_as_percent_of_the_mean_size": 4.1, "mean_absolute_difference_in_changes_between_members_as_percent_of_their_mean_size": 3.8}}}]}